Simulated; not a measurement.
{"formula": "Zr(PO4)F", "space_group": "C2/c", "property": "Bader charges", "method": {"name": "r²SCAN, with Bader's analysis of the density", "program": "our DFT code", "known_error": "In our tests on over 100 crystals, our DFT code's and VASP's mean charges of an element differed by 0.01 e in the median, and by about 0.3 e at most, in perchlorates, where our DFT code's match a calculation with all the electrons."}, "notes": ["A Bader charge is not an oxidation state: in a salt it's usually smaller, and in an alloy it also counts how the atoms share the space.", "Our own script averages the atoms' charges, and gives any maximum of the density on a bond between two like atoms of a non-metal or metalloid to those atoms.", "The remaining notes are on the crystal's structure and ground state.", "The gap in r²SCAN is typically 20 to 30% too narrow, by our tests."], "values": {"mean_charges_e": {"Zr": 2.84, "P": 3.91, "O": -1.5, "F": -0.76}, "mean_basin_volumes_Å3": {"Zr": 10.1, "P": 2.7, "O": 17.2, "F": 15.6}}, "structure": {"cell": {"a": 7.717, "b": 7.373, "c": 7.715, "beta": 117.81}, "sites": [["Zr", "4c", 0.25, 0.25, 0], ["P", "4e", 0, 0.1303, 0.25], ["O", "8f", 0.0978, 0.2494, 0.1585], ["O", "8f", 0.1553, 0.0084, 0.408], ["F", "4e", 0, 0.6632, 0.25]], "relaxed_in": "r²SCAN", "starting_structure": "a guess, made by putting other elements into another crystal's structure, and relaxing or resizing it with learned potentials"}, "ground_state": {"method": "r²SCAN", "program": "our DFT code", "energy_above_hull_meV_per_atom": 7, "magnetic_order": "none"}, "run_times": {"this_property": ["Our DFT code, r²SCAN single point with Bader charges (14 atoms, 243 k-points): 14 s on 16 vCPUs (AMD EPYC)."]}}